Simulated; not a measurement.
{"formula": "BaAgB3S6", "space_group": "Cc", "property": "Raman spectrum", "method": {"name": "harmonic modes at Γ, from force constants, Born charges and Raman tensors by perturbation theory in r²SCAN, with Placzek's formula for a powder's areas at 532 nm and 300 K, off resonance", "program": "The DFT code, with our own scripts for the modes, their symmetries and their areas", "known_error": "In our tests on 40 insulators, half of 110 measured Raman lines were met within 1.4%, and nine in ten within 7%; the line of largest area was the one that is measured strongest in 8 of 10 crystals (whose spectra we took from memory), and no efficiency was set against a measured one."}, "notes": ["Strongest means of largest area. Widths aren't calculated, and a narrow line may stand taller.", "Only a few kinds of bond are examined in naming a mode's motion, so it may also stretch others.", "Stability away from Γ wasn't calculated.", "The remaining notes are on the crystal's structure and ground state.", "r²SCAN puts Cu's and Ag's filled d levels too high, so such a compound's gap is typically 0.6 to 1.1 eV too narrow, and can close."], "caution": "Some of these results are doubtful; see the notes after them.", "values": {"lines_allowed_by_symmetry": 63, "strongest_line_cm-1": 135, "strongest_line_percent_of_area": 10, "strongest_line_efficiency_1e-9_per_cm_per_sr": 190, "total_efficiency_1e-9_per_cm_per_sr": 1900, "lines": [{"frequency_cm-1": 32, "symmetry": "A″", "area_percent_of_strongest": null, "kinetic_energy_and_motion": "Ba 39%, S 34%, Ag 21%"}, {"frequency_cm-1": 33, "symmetry": "A′", "area_percent_of_strongest": null, "kinetic_energy_and_motion": "Ag 64%, Ba 19%, S 16%"}, {"frequency_cm-1": 43, "symmetry": "A′", "area_percent_of_strongest": null, "kinetic_energy_and_motion": "S 36%, Ag 32%, Ba 27%"}, {"frequency_cm-1": 43, "symmetry": "A″", "area_percent_of_strongest": null, "kinetic_energy_and_motion": "Ag 80%"}, {"frequency_cm-1": 52, "symmetry": "A′", "area_percent_of_strongest": 29, "kinetic_energy_and_motion": "S 82%; bends B₃S₆ groups"}, {"frequency_cm-1": 55, "symmetry": "A″", "area_percent_of_strongest": 37, "kinetic_energy_and_motion": "S 84%"}, {"frequency_cm-1": 57, "symmetry": "A″", "area_percent_of_strongest": 27, "kinetic_energy_and_motion": "Ag 38%, Ba 34%, S 25%"}, {"frequency_cm-1": 69, "symmetry": "A′", "area_percent_of_strongest": 23, "kinetic_energy_and_motion": "S 49%, Ba 32%, Ag 17%"}, {"frequency_cm-1": 71, "symmetry": "A″", "area_percent_of_strongest": 4, "kinetic_energy_and_motion": "S 44%, Ba 35%, Ag 18%"}, {"frequency_cm-1": 75, "symmetry": "A′", "area_percent_of_strongest": 11, "kinetic_energy_and_motion": "Ag 43%, Ba 35%, S 19%"}, {"frequency_cm-1": 77, "symmetry": "A″", "area_percent_of_strongest": 4, "kinetic_energy_and_motion": "S 56%, Ag 22%, Ba 20%"}, {"frequency_cm-1": 79, "symmetry": "A′", "area_percent_of_strongest": 46, "kinetic_energy_and_motion": "S 51%, Ba 29%, Ag 18%"}, {"frequency_cm-1": 85, "symmetry": "A″", "area_percent_of_strongest": 15, "kinetic_energy_and_motion": "Ba 48%, S 27%, Ag 20%"}, {"frequency_cm-1": 95, "symmetry": "A″", "area_percent_of_strongest": 25, "kinetic_energy_and_motion": "S 54%, Ag 31%"}, {"frequency_cm-1": 97, "symmetry": "A′", "area_percent_of_strongest": 30, "kinetic_energy_and_motion": "S 42%, Ba 34%, Ag 17%"}, {"frequency_cm-1": 101, "symmetry": "A″", "area_percent_of_strongest": 42, "kinetic_energy_and_motion": "S 54%, Ag 22%"}, {"frequency_cm-1": 103, "symmetry": "A′", "area_percent_of_strongest": 23, "kinetic_energy_and_motion": "S 63%, Ag 16%"}, {"frequency_cm-1": 104, "symmetry": "A′", "area_percent_of_strongest": 49, "kinetic_energy_and_motion": "S 63%, Ba 18%"}, {"frequency_cm-1": 114, "symmetry": "A″", "area_percent_of_strongest": 11, "kinetic_energy_and_motion": "S 60%, Ba 26%"}, {"frequency_cm-1": 119, "symmetry": "A′", "area_percent_of_strongest": 19, "kinetic_energy_and_motion": "S 86%"}, {"frequency_cm-1": 135, "symmetry": "A′", "area_percent_of_strongest": 100, "kinetic_energy_and_motion": "S 83%; stretches Ag–S"}, {"frequency_cm-1": 142, "symmetry": "A″", "area_percent_of_strongest": 9, "kinetic_energy_and_motion": "S 91%"}, {"frequency_cm-1": 145, "symmetry": "A′", "area_percent_of_strongest": 17, "kinetic_energy_and_motion": "S 80%, Ba 17%"}, {"frequency_cm-1": 146, "symmetry": "A″", "area_percent_of_strongest": 24, "kinetic_energy_and_motion": "S 81%; turns B₃S₆ groups"}, {"frequency_cm-1": 146, "symmetry": "A″", "area_percent_of_strongest": 5, "kinetic_energy_and_motion": "S 82%"}, {"frequency_cm-1": 159, "symmetry": "A′", "area_percent_of_strongest": 33, "kinetic_energy_and_motion": "S 87%; turns B₃S₆ groups"}, {"frequency_cm-1": 181, "symmetry": "A″", "area_percent_of_strongest": 14, "kinetic_energy_and_motion": "S 91%; stretches Ag–S"}, {"frequency_cm-1": 234, "symmetry": "A″", "area_percent_of_strongest": 3, "kinetic_energy_and_motion": "S 92%; bends B₃S₆ groups"}, {"frequency_cm-1": 234, "symmetry": "A′", "area_percent_of_strongest": 7, "kinetic_energy_and_motion": "S 91%; bends B₃S₆ groups"}, {"frequency_cm-1": 239, "symmetry": "A′", "area_percent_of_strongest": 3, "kinetic_energy_and_motion": "S 90%; bends B₃S₆ groups"}, {"frequency_cm-1": 239, "symmetry": "A″", "area_percent_of_strongest": "<1", "kinetic_energy_and_motion": "S 90%; bends B₃S₆ groups"}, {"frequency_cm-1": 259, "symmetry": "A′", "area_percent_of_strongest": 52, "kinetic_energy_and_motion": "S 89%; bends B₃S₆ groups"}, {"frequency_cm-1": 261, "symmetry": "A″", "area_percent_of_strongest": 1, "kinetic_energy_and_motion": "S 89%; bends B₃S₆ groups"}, {"frequency_cm-1": 270, "symmetry": "A′", "area_percent_of_strongest": 13, "kinetic_energy_and_motion": "S 89%; bends B₃S₆ groups"}, {"frequency_cm-1": 271, "symmetry": "A″", "area_percent_of_strongest": 49, "kinetic_energy_and_motion": "S 89%; bends B₃S₆ groups"}, {"frequency_cm-1": 301, "symmetry": "A″", "area_percent_of_strongest": "<1", "kinetic_energy_and_motion": "S 89%; bends B₃S₆ groups"}, {"frequency_cm-1": 302, "symmetry": "A′", "area_percent_of_strongest": 6, "kinetic_energy_and_motion": "S 89%; bends B₃S₆ groups"}, {"frequency_cm-1": 326, "symmetry": "A″", "area_percent_of_strongest": "<1", "kinetic_energy_and_motion": "S 88%; bends B₃S₆ groups"}, {"frequency_cm-1": 328, "symmetry": "A′", "area_percent_of_strongest": 95, "kinetic_energy_and_motion": "S 88%; bends B₃S₆ groups"}, {"frequency_cm-1": 394, "symmetry": "A′", "area_percent_of_strongest": 4, "kinetic_energy_and_motion": "B 84%, S 16%; bends B₃S₆ groups"}, {"frequency_cm-1": 401, "symmetry": "A″", "area_percent_of_strongest": "<1", "kinetic_energy_and_motion": "B 84%, S 16%; bends B₃S₆ groups"}, {"frequency_cm-1": 416, "symmetry": "A′", "area_percent_of_strongest": 8, "kinetic_energy_and_motion": "B 68%, S 31%; bends B₃S₆ groups"}, {"frequency_cm-1": 418, "symmetry": "A″", "area_percent_of_strongest": 2, "kinetic_energy_and_motion": "S 56%, B 44%; bends B₃S₆ groups"}, {"frequency_cm-1": 424, "symmetry": "A′", "area_percent_of_strongest": 8, "kinetic_energy_and_motion": "B 55%, S 45%; bends B₃S₆ groups"}, {"frequency_cm-1": 427, "symmetry": "A″", "area_percent_of_strongest": 1, "kinetic_energy_and_motion": "B 81%, S 19%; bends B₃S₆ groups"}, {"frequency_cm-1": 444, "symmetry": "A″", "area_percent_of_strongest": "<1", "kinetic_energy_and_motion": "B 61%, S 39%; bends B₃S₆ groups"}, {"frequency_cm-1": 445, "symmetry": "A′", "area_percent_of_strongest": 16, "kinetic_energy_and_motion": "B 62%, S 38%; bends B₃S₆ groups"}, {"frequency_cm-1": 479, "symmetry": "A″", "area_percent_of_strongest": 2, "kinetic_energy_and_motion": "S 99%; stretches B–S"}, {"frequency_cm-1": 479, "symmetry": "A′", "area_percent_of_strongest": "<1", "kinetic_energy_and_motion": "S 99%; stretches B–S"}, {"frequency_cm-1": 480, "symmetry": "A″", "area_percent_of_strongest": "<1", "kinetic_energy_and_motion": "S 99%; stretches B–S"}, {"frequency_cm-1": 481, "symmetry": "A′", "area_percent_of_strongest": 2, "kinetic_energy_and_motion": "S 99%; stretches B–S"}, {"frequency_cm-1": 811, "symmetry": "A″", "area_percent_of_strongest": "<1", "kinetic_energy_and_motion": "B 78%, S 22%; stretches B–S antisymmetrically"}, {"frequency_cm-1": 812, "symmetry": "A′", "area_percent_of_strongest": "<1", "kinetic_energy_and_motion": "B 78%, S 22%; stretches B–S antisymmetrically"}, {"frequency_cm-1": 859, "symmetry": "A′", "area_percent_of_strongest": 8, "kinetic_energy_and_motion": "B 83%, S 17%; stretches B–S"}, {"frequency_cm-1": 860, "symmetry": "A″", "area_percent_of_strongest": 8, "kinetic_energy_and_motion": "B 82%, S 18%; stretches B–S"}, {"frequency_cm-1": 871, "symmetry": "A″", "area_percent_of_strongest": 7, "kinetic_energy_and_motion": "B 82%, S 18%; stretches B–S"}, {"frequency_cm-1": 873, "symmetry": "A′", "area_percent_of_strongest": 11, "kinetic_energy_and_motion": "B 82%, S 18%; stretches B–S"}, {"frequency_cm-1": 910, "symmetry": "A′", "area_percent_of_strongest": 16, "kinetic_energy_and_motion": "B 86%; stretches B–S"}, {"frequency_cm-1": 912, "symmetry": "A″", "area_percent_of_strongest": 5, "kinetic_energy_and_motion": "B 86%; stretches B–S"}, {"frequency_cm-1": 923, "symmetry": "A″", "area_percent_of_strongest": 3, "kinetic_energy_and_motion": "B 87%; stretches B–S"}, {"frequency_cm-1": 932, "symmetry": "A′", "area_percent_of_strongest": 33, "kinetic_energy_and_motion": "B 86%; stretches B–S"}, {"frequency_cm-1": 937, "symmetry": "A″", "area_percent_of_strongest": 12, "kinetic_energy_and_motion": "B 86%; stretches B–S"}, {"frequency_cm-1": 940, "symmetry": "A′", "area_percent_of_strongest": 18, "kinetic_energy_and_motion": "B 87%; stretches B–S"}], "optical_modes_by_where_symmetry_allows_them": {"Raman and infrared": "31A′ + 32A″"}, "mean_electronic_permittivity": 4.55}, "structure": {"cell": {"a": 15.335, "b": 8.971, "c": 8.278, "beta": 118.25}, "sites": [["Ag", "4a", 0, 0.1153, 0], ["Ba", "4a", 0.1608, 0.372, 0.4633], ["B", "4a", 0.2026, 0.0449, 0.8953], ["B", "4a", 0.3294, 0.3174, 0.9184], ["B", "4a", 0.4194, 0.0085, 0.9891], ["S", "4a", 0.0244, 0.3953, 0.0317], ["S", "4a", 0.089, 0.0365, 0.3587], ["S", "4a", 0.2093, 0.2479, 0.8814], ["S", "4a", 0.3029, 0.0832, 0.4341], ["S", "4a", 0.3263, 0.4912, 0.3588], ["S", "4a", 0.4422, 0.2083, 0.9982]], "relaxed_in": "r²SCAN", "starting_structure": "a guess, made by putting other elements into another crystal's structure, and relaxing or resizing it with learned potentials"}, "ground_state": {"method": "r²SCAN", "program": "dft", "energy_above_hull_meV_per_atom": 0, "magnetic_order": "none"}, "notes_on_the_results": {"notes": ["Its lines under 50 cm⁻¹ aren't counted among the strongest, in the shares or in the efficiencies. They lie close to the laser's own line, and their areas go nearly as the inverse square of an unsure frequency. As calculated, and in percent of the strongest line above 50 cm⁻¹, those areas are 19 at 32, 40 at 33, 49 at 43 and 3 at 43 cm⁻¹.", "The line at 328 cm⁻¹ is 95% as strong as the strongest, so a small error could make them change places.", "In the vibration at 135 cm⁻¹, with the largest move of an atom taken as 0.1 Å, the first-order changes of length include −0.05 to +0.10 Å for Ag–S (2.53 to 2.71 Å long, and changing most at 2.71) and −0.06 to +0.02 Å for Ba–S (3.18 to 3.62 Å long, and changing most at 3.18).", "For the three strongest lines above 50 cm⁻¹, the sites with at least 15% of the kinetic energy are: S2 (65%) in the A′ line at 135 cm⁻¹; S5 (30%), S1 (26%) and S2 (24%) in the A′ line at 328 cm⁻¹; S2 (38%), S1 (19%) and S5 (18%) in the A′ line at 259 cm⁻¹. An element's sites are numbered in the structure's order.", "With a least direct gap of only 2.70 eV in r²SCAN, the Raman strengths are rough, and in our test a gap of 1.2 eV gave ZnO the wrong strongest line. They grow fast as a gap narrows, so any error in the gap shows in them, and a laser of 2.33 eV that is near the real gap, or above it, gives other strengths, by resonance.", "Polar modes are given at their transverse frequencies, with only the Raman area that is scattered within about 15 cm⁻¹ of those. Their longitudinal and oblique waves scatter at other frequencies, up to 952 cm⁻¹, and are left out of the lines, the total and the shares."]}, "run_times": {"this_property": ["r²SCAN DFPT Γ-point phonons, permittivity and Born charges with their ground state (22 atoms, 30 k-points, further k-points of its own for the field's response): 63 s on 16 vCPUs (AMD EPYC).", "r²SCAN DFPT Raman tensors and χ⁽²⁾ with their ground state (22 atoms, 3×3×3 k-mesh, further k-points of its own for the field's response): 3.0 min on 16 vCPUs (AMD EPYC).", "Together these used 64 vCPU-minutes."]}}